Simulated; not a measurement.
{"property": "local vibrational modes of a defect", "host": "α-Al₂O₃", "formula": "Al2O3", "defect": "C on a site of Al paired with C on a site of O", "symbol": "C_Al–C_O", "charge": "-3", "space_group_of_the_host": "R-3c", "series": ["Local modes of C on a site of Al paired with another defect, in α-Al₂O₃", "Local modes of C_Al–C_O in α-Al₂O₃, by charge", "Local modes of C_Al–C_O(-3) across hosts"], "method": "Every value is calculated by DFT, and not measured, in the plane-wave PAW program VASP 6.6.1, and is in the meta-GGA r²SCAN unless it's under another method's name. The cell has 80 sites, on the lattice of r²SCAN in our DFT code, with one mean-value k-point, a cutoff of 500 eV and the PAW files Al, C_GW_new and O_GW_new. Its charge has a uniform background, and its forces no correction for that. Each run began with a rough one in PBEsol, from neutral atoms, whose mismatch in charge can set off a BRMIX warning there. The form and spin that it starts from were the lowest at this charge in HSE06, in a search of many sites, shapes and spins in our DFT code, on an earlier build, in which this charge is stable for some Fermi levels. That leaves out states whose carrier spreads into the host's bands. Such a search misses a lower form in about 4% of cases. r²SCAN relaxed that start, and moved each light atom (C#2 and C#1) by ±0.02 Å along three axes. The other force constants began as the perfect supercell's in r²SCAN, with guessed springs for new bonds. Those that a local mode needs were then calculated, by further moves along it, until at least 95% of it lay along calculated moves. That analysis is by our own code. To compare methods, the screened hybrid HSE06 and the GGAs PBEsol and RPBE were each set to relax the defect in that cell, and to move it there along the highest of those modes, up to three (only the highest of a degenerate set), allowing for a small change in their shape. All keep that one lattice. Each method's own would change its values. There is no dispersion term, spin–orbit coupling, temperature or zero-point expansion of the lattice.", "lab_check": "For modes of heavier atoms, r²SCAN passed a check against 45 measured lines in semiconductors, with none in an oxide. It found no mode for one. Its harmonic values of the rest were 2.0% off on average and 9% at worst, and its changes between defects in one host were 8% off, with the right sign in 269 of the 270 that were over 3%. HSE06 was about 2% off, and PBEsol and RPBE 3 to 4% too low. Over both H and heavier atoms, 45 isotope shifts were 4.6% off. Most of the measured lines were read in abstracts, reviews and tables, and no mode in a gap of the host's bands was among them.", "known_error": "In 95 defects in oxides, nitrides and other crystals with wide gaps, a cell of about twice this size changed local modes by 0.5% on average and 2.6% at most, but for one that relaxed otherwise. A 2×2×2 k-mesh changed those of about 120 defects by 0.2% on average and 3% at most. Harder PAW files at 950 eV changed 115 defects' modes by 0.5% on average and 7% at most. Moving every atom changed three defects' by at most 0.2%. A mode near a band's edge can count as local in one cell and not in another, and one can be missed if it's weakly localised, above all in a gap, or if it lies mostly on a displaced neighbour. Under 1,000 cm⁻¹ HSE06's values, which come from its forces, are now and then rough. ", "definitions": "A local mode here lies outside the perfect crystal's phonon bands (over 1% above their top, or in a gap and 2.5% clear of them), and has at least 30% of its kinetic energy on the light atoms and their neighbours. The defect's other atoms may have modes of their own, which are given apart, and only where they were calculated and lie over 2% above the bands. The point group is that of the atoms within about 3 Å of the defect, to 0.05 Å. Modes that it makes degenerate are given as one, at their mean, since the cell's shape and its k-points can split them, and can lower the point group too. Wavenumbers are harmonic unless they're called anharmonic, and are for each element's commonest isotope. Whether a mode shows in infrared absorption or Raman scattering isn't calculated. A light atom's force constants and own wavenumbers are with every other atom held, along its three principal axes, and aren't lines of a spectrum. Its quartiles are those of the wavenumbers among which its kinetic energy along that axis is shared once all atoms move. Inside the host's bands these are rough, since they rest mostly on the perfect crystal's force constants, and are no sharp lines. A small v is a vacancy.", "structure_in_r²SCAN": {"shape": "One C lies on a 4-fold site of O, with 1 C at 1.25 Å and 3 Al at 1.97 to 2.11 Å. One C lies between the sites, with 1 C at 1.25 Å, 3 Al at 2.09 to 2.37 Å and 4 O at 2.30 to 2.32 Å. A 6-fold site of Al is empty, 1.76 Å from the C and 1.61 Å from the C. Those two atoms are 1.25 Å apart.", "point_group": "C1", "atoms_Å": {"C#1": "0.000 0.000 0.000", "C#2": "0.450 -0.888 0.752", "Al#3": "0.779 1.260 -1.303", "Al#4": "-1.738 -0.066 0.974", "Al#5": "0.706 -1.369 2.775", "Al#6": "0.759 1.368 1.413"}, "largest_force_left_eV/Å": 0.008}, "electrons_in_r²SCAN": {"net_spin_μB": 0, "least_gap_within_one_spin_at_the_k_point_eV": 4.88, "energies_of_other_net_spins_above_it_unrelaxed_eV": {"2 μB": 4.11}}, "top_of_the_host's_phonon_bands_in_r²SCAN": "877 cm⁻¹, from the force constants of a perfect cell of 190 sites. Those lack the long-range field of the longest longitudinal optical waves, which may lie higher, or in a gap. Without that field a gap among the optical bands can also close, and a mode in it then isn't listed.", "local_modes": [{"r²SCAN_wavenumber_cm⁻¹": 1929, "degeneracy": 1, "lies": "120% above the host's phonon bands", "motion": "It mainly stretches C#2–C#1.", "shares_of_its_kinetic_energy": {"C#1": 0.52, "C#2": 0.48}, "moves_for_a_longest_of_1": {"C#1": "-0.31 0.72 -0.62", "C#2": "0.32 -0.66 0.62"}, "changes_of_bonds_with_those_moves": {"C#1–C#2": 1.96, "C#2–Al#5": -0.81, "C#1–Al#3": -0.76}, "direction_of_C#1's_move": "52° from the c axis", "isotopes_in_r²SCAN": [{"change": "¹³C in place of ¹²C at C#2 and C#1", "wavenumber_cm⁻¹": 1853, "shift_cm⁻¹": -75.7}], "by_method_cm⁻¹": {"r²SCAN": 1929, "HSE06": 1975, "PBEsol": 1856, "RPBE": 1864}, "methods'_range_as_%_of_their_mean": 6.2}], "light_atoms_in_r²SCAN": [{"atom": "C#2", "neighbours_Å": {"C#1": 1.248, "Al#5": 2.095}, "angle_between_them_°": 142, "principal_axes": [{"axis": "-0.33 0.67 -0.66", "force_constant_eV/Å²": 83.5, "own_wavenumber_cm⁻¹": 1375, "quartiles_cm⁻¹": [400, 740, 1930]}, {"axis": "0.87 0.48 0.06", "force_constant_eV/Å²": 14.6, "own_wavenumber_cm⁻¹": 575, "quartiles_cm⁻¹": [440, 620, 670]}, {"axis": "-0.36 0.56 0.75", "force_constant_eV/Å²": 10.3, "own_wavenumber_cm⁻¹": 483, "quartiles_cm⁻¹": [350, 450, 580]}]}, {"atom": "C#1", "neighbours_Å": {"C#2": 1.248, "Al#3": 1.973, "Al#4": 1.994, "Al#6": 2.108}, "principal_axes": [{"axis": "-0.29 0.73 -0.62", "force_constant_eV/Å²": 89.7, "own_wavenumber_cm⁻¹": 1426, "quartiles_cm⁻¹": [420, 1930, 1930]}, {"axis": "0.94 0.10 -0.32", "force_constant_eV/Å²": 17.9, "own_wavenumber_cm⁻¹": 638, "quartiles_cm⁻¹": [510, 690, 730]}, {"axis": "0.17 0.68 0.72", "force_constant_eV/Å²": 12.5, "own_wavenumber_cm⁻¹": 533, "quartiles_cm⁻¹": [450, 490, 630]}]}], "bonds_by_method_Å": {"C#1–C#2": {"r²SCAN": 1.248, "HSE06": 1.244, "PBEsol": 1.263, "RPBE": 1.262}}, "host_crystal": {"primitive_cell_Å": ["-4.7596 0.0000 0.0000", "2.3798 -4.1219 0.0000", "-2.3798 1.3740 4.3321"], "supercell_matrices": {"80 sites": [[-2, -2, 0], [-2, 0, 0], [0, 0, -2]]}}, "run_times": ["r²SCAN relaxation, force constants and local modes, in VASP, in the small cell (80 atoms): 1,531 s on 16 vCPUs (AMD EPYC).", "HSE06 relaxation and displacements, in VASP, in the small cell (80 atoms): 713 s on 16 vCPUs (AMD EPYC).", "PBEsol relaxation and displacements, in VASP, in the small cell (80 atoms): 144 s on 16 vCPUs (AMD EPYC).", "RPBE relaxation and displacements, in VASP, in the small cell (80 atoms): 198 s on 16 vCPUs (Intel Xeon).", "r²SCAN single point at another spin, in VASP, in the small cell (80 atoms): 115 s on 16 vCPUs (AMD EPYC)."]}